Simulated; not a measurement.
{"subject": "Diffusion of Ga along the Σ11 (113)[1-10] symmetric tilt boundary of Ir (fcc)", "series": ["Solutes and the host's own atoms diffusing along the Σ11 (113)[1-10] symmetric tilt boundary of Ir (fcc), in which the moving element changes", "Diffusion of Ga along grain boundaries of Ir (fcc), in which the boundary changes", "Diffusion of Ga along the Σ11 (113)[1-10] symmetric tilt boundary of metals, in which the host changes"], "method": "Plane-wave PAW r²SCAN, at a cutoff of 570 eV, with no spin–orbit coupling, zero-point energy, tunnelling or entropy. The periodic cell has 154 sites and one defect, 9.0 Å from its images. Its size is fixed, as are the atoms at its second boundary, 12.9 Å away. The perfect crystal's cell has 108 sites, and meshes that are about as dense. A learned potential proposed the defect's forms and the hops between them, some of several atoms at once, within about 4.5 Å of the boundary. An optimiser of ours then relaxed on r²SCAN's forces the forms that might be lowest, and the forms and saddles of the lowest routes, aiming at 0.03 eV/Å, on 4 k-points and with a Gaussian smearing of 0.25 eV. Those runs had no spin. It passed by those of the host's hops that the potential, corrected by the case's DFT results, put about 0.3 eV or more under their route's top. Hops in which atoms pass from site to site in a ring round the cell were left out. Each relaxed hop was traced from end to end, in steps that move no atom by more than about 1 Å, so a short one may have no points but its ends and its top. No frequencies were calculated. Each energy is a single point on 28 k-points, with a search for lower electronic states, extrapolated from a smearing of 0.15 eV. There the program solves a few k-points and interpolates to the rest, and the search's trials take a coarser mesh. The other methods are such single points on r²SCAN's deciding structures, on 28 k-points, scaled to their own volume of Ir: PBEsol (330 eV, lengths × 0.9959) and RPBE (330 eV, lengths × 1.011). Lengths, charges and moments are r²SCAN's. A route is a chain of hops that carries Ga on without end, at least partly along the named direction, and its migration barrier is its highest point over that defect's lowest form. A guest and its vacancy or extra atom travel together, within about half the cell's width, so routes on which they part are left out. Each activation energy counts from the lowest state in its own cell, so where the boundary binds the mover it can have a higher one than the crystal and still carry more. An activation energy adds the cost of forming that defect from the lowest state of Ga in the same cell, with the host's atoms taken from or given to the perfect crystal.", "known_errors": "In random cases without a gap, a second search, twice as hard and on another potential, changed the easiest direction's value by 0.03 eV on average (2% of the mean value), and by over 0.1 eV in 4 of 32, and the other direction's by 0.02 eV on average (1% of the mean value), and by over 0.1 eV in 3 of 32. In tests, mostly of metals' grain boundaries, a new search in a cell of about twice the area changed the easiest direction's value by 0.15 eV on average (8% of the mean value), and by over 0.1 eV in 7 of 12, and the other direction's by 0.13 eV on average (6% of the mean value), and by over 0.1 eV in 3 of 11. One ordered boundary or interface at 0 K isn't a real one, which is more disordered and has many routes.", "lab_check": "This sort missed its lab check, of activation energies in metals. Differences between guests in one metal were off by 0.41 eV, or 148% of their measured size. Differences between metals' self-diffusion were off by 0.50 eV, or 54% of their measured size. Most guests' measurements are of the triple product, which includes segregation, and were compared with the route's top over the guest in the perfect crystal. The median of three of our higher-energy boundaries stood for a polycrystal. Each was taken in its easiest direction, though a real polycrystal needs the harder ones too.", "clean_boundary": {"method": "r²SCAN", "crystal": "fcc", "sigma": 11, "disorientation_deg": 50.48, "energy_J_m2": 0.605, "excess_volume_A": 0.13, "work_of_separation_J_m2": 5.66, "roomiest_hole_radius_A": 2.08, "roomiest_hole_radius_in_the_bulk_A": 1.92, "repeat_in_coincidence_cells": 1, "found_by": "A search of 2,755 trials on interatomic potentials, ranked by the learned PET-MAD, varied the grains' slide, the boundary's number of atoms and its repeat, at the crystal's composition. r²SCAN relaxed the lowest candidates, and this is the lowest of those that ended soundly, or the simplest that ties with it."}, "in_the_perfect_crystal": [{"defect": "Ga on a site", "searched": {"PET-MAD": {"starts": 5, "forms": 1}, "r²SCAN": {"forms": 1}}, "forms": [{"form": "A", "Ga": {"neighbours_A": {"Ir": [2.72, 2.72, 2.72, 2.72, 2.72, 2.72, 2.72, 2.72, 2.72, 2.72, 2.72, 2.72]}, "next_atom_beyond_those_A": 3.83, "Voronoi_volume_A3": 14.3, "from_the_nearest_Ir_site_A": 0.0, "Bader_charge_e": 0.93}, "over_the_lowest_form_eV": {"r²SCAN": 0.0}}], "lowest_form_over_the_lowest_state_of_Ga_here_eV": {"r²SCAN": 0.0, "PBEsol": 0.0, "RPBE": 0.0}}, {"defect": "Ga in place of Ir, with one Ir vacancy", "searched": {"PET-MAD": {"starts": 20, "forms": 5, "paths": 13}, "r²SCAN": {"forms": 3, "paths": 2}}, "forms": [{"form": "A", "Ga": {"neighbours_A": {"Ir": [2.63, 2.63, 2.63, 2.63, 2.71, 2.71, 2.82, 2.82, 2.82, 2.82, 2.89]}, "next_atom_beyond_those_A": 3.67, "Voronoi_volume_A3": 15.7, "from_the_nearest_Ir_site_A": 0.19, "Bader_charge_e": 0.88}, "emptiest_Ir_site_before_it_was_emptied": {"neighbours_A": {"Ir": [2.72, 2.72, 2.72, 2.72, 2.72, 2.72, 2.72, 2.72, 2.72, 2.72, 2.72, 2.72]}, "next_atom_beyond_those_A": 3.84, "Voronoi_volume_A3": 14.2}, "nearest_atom_to_that_site_now_A": 2.53, "Ga_to_that_A": 2.53, "over_the_lowest_form_eV": {"r²SCAN": 0.0}}, {"form": "B", "Ga": {"neighbours_A": {"Ir": [2.7, 2.7, 2.7, 2.7, 2.72, 2.72, 2.74, 2.74, 2.74, 2.74, 2.74, 2.79]}, "next_atom_beyond_those_A": 3.8, "Voronoi_volume_A3": 14.4, "from_the_nearest_Ir_site_A": 0.05, "Bader_charge_e": 0.94}, "emptiest_Ir_site_before_it_was_emptied": {"neighbours_A": {"Ir": [2.72, 2.72, 2.72, 2.72, 2.72, 2.72, 2.72, 2.72, 2.72, 2.72, 2.72, 2.72]}, "next_atom_beyond_those_A": 3.84, "Voronoi_volume_A3": 14.2}, "nearest_atom_to_that_site_now_A": 2.65, "Ga_to_that_A": 5.39, "over_the_lowest_form_eV": {"r²SCAN": 0.06}}], "lowest_form_over_the_lowest_state_of_Ga_here_eV": {"r²SCAN": 1.55, "PBEsol": 1.75, "RPBE": 1.43}, "main_hops": [{"hop": 1, "between_forms": ["A", "A"], "atoms_that_move_A": [["Ga", 2.33]], "Ga_at_the_top": {"neighbours_A": {"Ir": [2.43, 2.43, 2.43, 2.43]}, "next_atom_beyond_those_A": 3.01, "Voronoi_volume_A3": 17.6, "Bader_charge_e": 0.89}, "top_over_its_two_ends_eV": {"r²SCAN": [0.36, 0.36]}, "top_over_the_lowest_form_eV": {"r²SCAN": 0.36}}, {"hop": 2, "between_forms": ["A", "A"], "atoms_that_move_A": [["Ir", 2.7]], "Ir_at_the_top": {"neighbours_A": {"Ga": [2.42], "Ir": [2.47, 2.5, 2.58, 2.81, 2.81, 3.07, 3.07]}, "next_atom_beyond_those_A": 3.49, "Voronoi_volume_A3": 17.8, "Bader_charge_e": -0.08}, "top_over_its_two_ends_eV": {"r²SCAN": [2.41, 2.41]}, "top_over_the_lowest_form_eV": {"r²SCAN": 2.41}}], "lowest_route_in_any_direction": {"hops_in_a_repeat": 4, "repeat_A": 2.72, "highest_hop": 2, "migration_barrier_eV": {"r²SCAN": 2.41, "PBEsol": 2.54, "RPBE": 2.3}}}, {"defect": "Ga as an interstitial, or on a site beside an interstitial Ir atom", "not_calculated": "The learned potential put this defect's forms, and any routes that it found, over 1 eV above another's."}], "at_the_boundary": [{"defect": "Ga on a site", "searched": {"PET-MAD": {"starts": 20, "forms": 4}, "r²SCAN": {"forms": 3}}, "forms": [{"form": "A", "Ga": {"height_A": 1.27, "neighbours_A": {"Ir": [2.52, 2.67, 2.67, 2.7, 2.7, 2.7, 2.74, 2.74, 2.77, 2.77, 2.79]}, "next_atom_beyond_those_A": 3.73, "Voronoi_volume_A3": 14.7, "from_the_nearest_Ir_site_A": 0.03, "Bader_charge_e": 0.89}, "over_the_lowest_form_eV": {"r²SCAN": 0.0}}], "lowest_form_over_the_lowest_state_of_Ga_here_eV": {"r²SCAN": 0.0, "PBEsol": 0.0, "RPBE": 0.0}}, {"defect": "Ga in place of Ir, with one Ir vacancy", "searched": {"PET-MAD": {"starts": 103, "forms": 82, "paths": 287}, "r²SCAN": {"forms": 11, "paths": 8, "further_tops_looked_at": 3}}, "forms": [{"form": "A", "Ga": {"height_A": 0.53, "neighbours_A": {"Ir": [2.5, 2.57, 2.58, 2.79, 2.8, 2.96, 2.96, 3.12]}, "next_atom_beyond_those_A": 3.26, "Voronoi_volume_A3": 18.3, "from_the_nearest_Ir_site_A": 0.76, "Bader_charge_e": 0.9}, "emptiest_Ir_site_before_it_was_emptied": {"height_A": 1.29, "neighbours_A": {"Ir": [2.58, 2.67, 2.67, 2.67, 2.67, 2.68, 2.72, 2.72, 2.76, 2.76, 2.8]}, "next_atom_beyond_those_A": 3.75, "Voronoi_volume_A3": 14.6}, "nearest_atom_to_that_site_now_A": 1.83, "Ga_to_that_A": 1.83, "over_the_lowest_form_eV": {"r²SCAN": 0.0}}, {"form": "B", "Ga": {"height_A": 1.28, "neighbours_A": {"Ir": [2.51, 2.58, 2.6, 2.67, 2.71, 2.76, 2.77, 2.78, 2.87, 2.91]}, "next_atom_beyond_those_A": 3.55, "Voronoi_volume_A3": 16.1, "from_the_nearest_Ir_site_A": 0.18, "Bader_charge_e": 0.87}, "emptiest_Ir_site_before_it_was_emptied": {"height_A": 1.29, "neighbours_A": {"Ir": [2.58, 2.67, 2.67, 2.67, 2.67, 2.68, 2.72, 2.72, 2.76, 2.76, 2.8]}, "next_atom_beyond_those_A": 3.75, "Voronoi_volume_A3": 14.6}, "nearest_atom_to_that_site_now_A": 2.49, "Ga_to_that_A": 2.54, "over_the_lowest_form_eV": {"r²SCAN": 0.03}}, {"form": "C", "Ga": {"height_A": 1.25, "neighbours_A": {"Ir": [2.52, 2.67, 2.68, 2.69, 2.7, 2.71, 2.72, 2.76, 2.76, 2.76, 2.79]}, "next_atom_beyond_those_A": 3.73, "Voronoi_volume_A3": 14.6, "from_the_nearest_Ir_site_A": 0.05, "Bader_charge_e": 0.88}, "emptiest_Ir_site_before_it_was_emptied": {"height_A": 1.29, "neighbours_A": {"Ir": [2.58, 2.67, 2.67, 2.67, 2.67, 2.68, 2.72, 2.72, 2.76, 2.76, 2.8]}, "next_atom_beyond_those_A": 3.75, "Voronoi_volume_A3": 14.6}, "nearest_atom_to_that_site_now_A": 2.49, "Ga_to_that_A": 3.7, "over_the_lowest_form_eV": {"r²SCAN": 0.29}}, {"form": "D", "Ga": {"height_A": 0.04, "neighbours_A": {"Ir": [2.66, 2.68, 2.71, 2.72, 2.73, 2.79, 2.79, 2.8, 2.8, 2.82, 2.83]}, "next_atom_beyond_those_A": 3.82, "Voronoi_volume_A3": 16.0, "from_the_nearest_Ir_site_A": 0.09, "Bader_charge_e": 0.84}, "emptiest_Ir_site_before_it_was_emptied": {"height_A": 1.29, "neighbours_A": {"Ir": [2.58, 2.67, 2.67, 2.67, 2.67, 2.68, 2.72, 2.72, 2.76, 2.76, 2.8]}, "next_atom_beyond_those_A": 3.75, "Voronoi_volume_A3": 14.6}, "nearest_atom_to_that_site_now_A": 2.51, "Ga_to_that_A": 2.7, "over_the_lowest_form_eV": {"r²SCAN": 0.43}}, {"form": "E", "Ga": {"height_A": 1.22, "neighbours_A": {"Ir": [2.5, 2.65, 2.67, 2.68, 2.69, 2.72, 2.75, 2.77, 2.8, 2.85]}, "next_atom_beyond_those_A": 3.62, "Voronoi_volume_A3": 15.9, "from_the_nearest_Ir_site_A": 0.12, "Bader_charge_e": 0.85}, "emptiest_Ir_site_before_it_was_emptied": {"height_A": 0.0, "neighbours_A": {"Ir": [2.72, 2.72, 2.74, 2.74, 2.74, 2.74, 2.76, 2.76, 2.76, 2.76, 2.8, 2.8]}, "next_atom_beyond_those_A": 3.9, "Voronoi_volume_A3": 15.0}, "nearest_atom_to_that_site_now_A": 2.64, "Ga_to_that_A": 2.64, "over_the_lowest_form_eV": {"r²SCAN": 0.45}}, {"form": "F", "Ga": {"height_A": 0.1, "neighbours_A": {"Ir": [2.59, 2.63, 2.63, 2.74, 2.74, 2.78, 2.78, 2.98, 2.98, 3.01, 3.01]}, "next_atom_beyond_those_A": 3.64, "Voronoi_volume_A3": 16.9, "from_the_nearest_Ir_site_A": 0.32, "Bader_charge_e": 0.84}, "emptiest_Ir_site_before_it_was_emptied": {"height_A": 1.29, "neighbours_A": {"Ir": [2.58, 2.67, 2.67, 2.67, 2.67, 2.68, 2.72, 2.72, 2.76, 2.76, 2.8]}, "next_atom_beyond_those_A": 3.75, "Voronoi_volume_A3": 14.6}, "nearest_atom_to_that_site_now_A": 2.48, "Ga_to_that_A": 2.48, "over_the_lowest_form_eV": {"r²SCAN": 0.49}}, {"form": "G", "Ga": {"height_A": 0.17, "neighbours_A": {"Ir": [2.61, 2.63, 2.66, 2.74, 2.77, 2.8, 2.82, 2.85, 2.89, 2.89, 3.0]}, "next_atom_beyond_those_A": 3.61, "Voronoi_volume_A3": 16.6, "from_the_nearest_Ir_site_A": 0.24, "Bader_charge_e": 0.85}, "emptiest_Ir_site_before_it_was_emptied": {"height_A": 2.34, "neighbours_A": {"Ir": [2.67, 2.67, 2.68, 2.72, 2.72, 2.74, 2.74, 2.74, 2.74, 2.74, 2.75, 2.75]}, "next_atom_beyond_those_A": 3.82, "Voronoi_volume_A3": 14.3}, "nearest_atom_to_that_site_now_A": 2.52, "Ga_to_that_A": 2.52, "over_the_lowest_form_eV": {"r²SCAN": 0.62}}], "lowest_form_over_the_lowest_state_of_Ga_here_eV": {"r²SCAN": 1.19, "PBEsol": 1.36, "RPBE": 1.05}, "main_hops": [{"hop": 1, "between_forms": ["B", "B"], "atoms_that_move_A": [["Ga", 2.36]], "Ga_at_the_top": {"height_A": 1.12, "neighbours_A": {"Ir": [2.46, 2.49, 2.49, 2.54]}, "next_atom_beyond_those_A": 2.79, "Voronoi_volume_A3": 17.2, "Bader_charge_e": 0.87}, "top_over_its_two_ends_eV": {"r²SCAN": [0.09, 0.09]}, "top_over_the_lowest_form_eV": {"r²SCAN": 0.13}}, {"hop": 2, "between_forms": ["E", "D"], "atoms_that_move_A": [["Ga", 2.58]], "Ga_at_the_top": {"height_A": 0.71, "neighbours_A": {"Ir": [2.39, 2.41, 2.42, 2.52, 2.92, 2.92, 2.93]}, "next_atom_beyond_those_A": 3.45, "Voronoi_volume_A3": 18.0, "Bader_charge_e": 0.87}, "top_over_its_two_ends_eV": {"r²SCAN": [0.43, 0.45]}, "top_over_the_lowest_form_eV": {"r²SCAN": 0.88}}, {"hop": 3, "between_forms": ["A", "C"], "atoms_that_move_A": [["Ir", 2.67]], "Ir_at_the_top": {"height_A": 1.03, "neighbours_A": {"Ir": [2.47, 2.53, 2.58, 2.6, 2.68], "Ga": [2.61]}, "next_atom_beyond_those_A": 2.96, "Voronoi_volume_A3": 17.0, "Bader_charge_e": -0.05}, "top_over_its_two_ends_eV": {"r²SCAN": [1.4, 1.1]}, "top_over_the_lowest_form_eV": {"r²SCAN": 1.4}}, {"hop": 4, "between_forms": ["C", "B"], "atoms_that_move_A": [["Ir", 2.4]], "Ir_at_the_top": {"height_A": 0.04, "neighbours_A": {"Ir": [2.5, 2.56, 2.59, 2.82, 2.86, 2.93], "Ga": [2.98]}, "next_atom_beyond_those_A": 3.28, "Voronoi_volume_A3": 18.5, "Bader_charge_e": 0.07}, "top_over_its_two_ends_eV": {"r²SCAN": [1.17, 1.43]}, "top_over_the_lowest_form_eV": {"r²SCAN": 1.46}}, {"hop": 5, "between_forms": ["one that isn't listed", "one that isn't listed"], "atoms_that_move_A": [["Ir", 2.76]], "Ir_at_the_top": {"height_A": 0.72, "neighbours_A": {"Ir": [2.39, 2.48, 2.49]}, "next_atom_beyond_those_A": 2.81, "Voronoi_volume_A3": 18.5, "Bader_charge_e": 0.11}, "top_over_the_lowest_form_eV": {"r²SCAN": 2.47}}, {"hop": 6, "between_forms": ["D", "G"], "atoms_that_move_A": [["Ir", 2.67]], "Ir_at_the_top": {"height_A": 1.62, "neighbours_A": {"Ga": [2.39], "Ir": [2.5, 2.55, 2.69, 2.75, 2.83]}, "next_atom_beyond_those_A": 3.09, "Voronoi_volume_A3": 17.7, "Bader_charge_e": -0.14}, "top_over_its_two_ends_eV": {"r²SCAN": [2.1, 1.91]}, "top_over_the_lowest_form_eV": {"r²SCAN": 2.53}}, {"hop": 7, "between_forms": ["F", "G"], "atoms_that_move_A": [["Ir", 2.65]], "Ir_at_the_top": {"height_A": 1.45, "neighbours_A": {"Ga": [2.36], "Ir": [2.47, 2.5, 2.69, 2.73, 2.87]}, "next_atom_beyond_those_A": 3.23, "Voronoi_volume_A3": 18.0, "Bader_charge_e": -0.13}, "top_over_its_two_ends_eV": {"r²SCAN": [2.04, 1.92]}, "top_over_the_lowest_form_eV": {"r²SCAN": 2.54}}], "lowest_route_along_[1-10]": {"hops_in_a_repeat": 5, "repeat_A": {"[1-10]": 2.72, "[33-2]": 0.0}, "highest_hop": 4, "migration_barrier_eV": {"r²SCAN": 1.46, "PBEsol": 1.49, "RPBE": 1.39}}, "lowest_route_along_[33-2]": {"hops_in_a_repeat": 10, "repeat_A": {"[1-10]": 1.36, "[33-2]": 4.51}, "highest_hop": 7, "migration_barrier_eV": {"r²SCAN": 2.54, "PBEsol": 2.67, "RPBE": 2.45}}}, {"defect": "Ga as an interstitial, or on a site beside an interstitial Ir atom", "not_calculated": "The learned potential put this defect's forms, and any routes that it found, over 1 eV above another's."}], "result": {"in the perfect crystal": {"carried_in_r²SCAN_by": "Ga in place of Ir, with one Ir vacancy", "activation_energy_eV": {"r²SCAN": 3.95, "PBEsol": 4.29, "RPBE": 3.73}}, "along [1-10]": {"carried_in_r²SCAN_by": "Ga in place of Ir, with one Ir vacancy", "activation_energy_eV": {"r²SCAN": 2.65, "PBEsol": 2.85, "RPBE": 2.45}}, "along [33-2]": {"carried_in_r²SCAN_by": "Ga in place of Ir, with one Ir vacancy", "activation_energy_eV": {"r²SCAN": 3.72, "PBEsol": 4.03, "RPBE": 3.5}}, "segregation_energy_eV_negative_if_bound": {"r²SCAN": -0.34, "PBEsol": -0.36, "RPBE": -0.32}, "easiest_top_over_the_lowest_state_in_the_perfect_crystal_eV": {"r²SCAN": 2.31, "PBEsol": 2.49, "RPBE": 2.12}, "easiest_direction_less_the_perfect_crystal_eV": {"r²SCAN": -1.3, "PBEsol": -1.44, "RPBE": -1.28}, "agreement": "The methods agree on the sign. In r²SCAN, PBEsol and RPBE the activation energy is lower along the boundary. They span 0.16 eV, or 11% of the largest.", "with_the_segregation_energy_counted": {"about": "That difference plus the segregation energy is the change in the activation energy of the flux of Ga, while it's dilute and in equilibrium with the perfect crystal. A strongly bound one soon fills its sites, and then gains less.", "easiest_direction_less_the_perfect_crystal_eV": {"r²SCAN": -1.65, "PBEsol": -1.8, "RPBE": -1.6}, "agreement": "The methods agree on the sign. In r²SCAN, PBEsol and RPBE that flux has a lower activation energy along the boundary. They span 0.20 eV, or 11% of the largest."}, "log10_rates": {"about": "The common logarithm of (kT/h) exp(−E/kT), per second, with that activation energy as E. The prefactor is assumed, and entropies and correlation are left out, so it may be off by a few powers of ten.", "at_100_C": {"easiest direction": {"r²SCAN": -22.9, "PBEsol": -25.6, "RPBE": -20.2, "spread": 5.4}, "perfect crystal": {"r²SCAN": -40.5, "PBEsol": -45.1, "RPBE": -37.5, "spread": 7.6}}, "at_400_C": {"easiest direction": {"r²SCAN": -6.7, "PBEsol": -8.2, "RPBE": -5.2, "spread": 3.0}, "perfect crystal": {"r²SCAN": -16.4, "PBEsol": -19.0, "RPBE": -14.8, "spread": 4.2}}}}, "structures": {"of": "Ga in place of Ir, with one Ir vacancy, at the boundary, relaxed in r²SCAN", "cell_A": [[9.5158, -4.5086, 0.0], [0.0, 9.0173, 0.0], [0.0, 0.0, 25.7641]], "boundary_at_z_A": 12.88, "symbols": "Ir Ir Ir Ir Ir Ir Ir Ir Ir Ir Ir Ir Ir Ir Ir Ir Ir Ir Ir Ir Ir Ir Ir Ir Ir Ir Ir Ir Ir Ir Ir Ir Ir Ir Ir Ir Ir Ir Ir Ir Ir Ir Ir Ir Ir Ir Ir Ir Ir Ir Ir Ir Ir Ir Ir Ir Ir Ir Ir Ir Ir Ir Ir Ir Ir Ir Ir Ir Ir Ir Ir Ir Ir Ir Ir Ir Ir Ir Ir Ir Ir Ir Ir Ir Ir Ir Ir Ir Ir Ir Ir Ir Ir Ir Ir Ir Ir Ir Ir Ir Ir Ir Ir Ir Ir Ir Ir Ir Ir Ir Ir Ir Ir Ir Ir Ir Ir Ir Ir Ir Ir Ir Ir Ir Ir Ir Ir Ir Ir Ir Ir Ir Ir Ir Ir Ir Ir Ir Ir Ir Ir Ir Ir Ir Ir Ir Ir Ir Ir Ir Ir Ir Ga", "lowest_form_A": [[0.68, 2.23, 0.0], [2.04, 0.2, 1.29], [2.04, 0.2, 24.47], [2.04, 6.74, 0.0], [3.4, 4.71, 1.29], [3.4, 4.71, 24.47], [3.4, 2.23, 0.0], [4.76, 0.2, 1.29], [4.76, 0.2, 24.47], [4.76, 6.74, 0.0], [6.12, 4.71, 1.29], [6.12, 4.71, 24.47], [6.12, 2.23, 0.0], [7.48, 0.2, 1.29], [7.48, 0.2, 24.47], [7.48, 6.74, 0.0], [8.84, 4.71, 1.29], [8.84, 4.71, 24.47], [8.84, 2.23, 0.0], [10.2, 0.2, 1.29], [10.2, 0.2, 24.47], [2.04, 2.67, 2.35], [0.68, 0.62, 3.56], [3.4, 3.07, 4.7], [2.04, 1.02, 5.87], [2.04, 3.48, 7.03], [0.69, 1.44, 8.2], [3.38, 3.89, 9.35], [2.04, 1.86, 10.56], [3.42, 2.3, 12.89], [2.04, 1.87, 15.2], [3.38, 3.9, 16.4], [0.69, 1.45, 17.57], [2.04, 3.48, 18.73], [2.04, 1.03, 19.89], [3.4, 3.07, 21.06], [0.68, 0.62, 22.2], [2.04, 2.67, 23.42], [3.4, 7.18, 2.35], [2.04, 5.13, 3.56], [4.76, 7.58, 4.7], [3.4, 5.53, 5.88], [3.4, 7.98, 7.02], [2.04, 5.95, 8.22], [4.75, 8.39, 9.34], [3.39, 6.33, 10.55], [3.4, 8.82, 11.6], [4.74, 6.76, 12.89], [3.41, 8.82, 14.17], [3.38, 6.32, 15.21], [4.75, 8.39, 16.43], [2.04, 5.95, 17.53], [3.4, 7.99, 18.74], [3.4, 5.53, 19.89], [4.76, 7.58, 21.06], [2.04, 5.13, 22.2], [3.4, 7.18, 23.42], [4.76, 2.67, 2.35], [3.4, 0.62, 3.56], [6.11, 3.07, 4.72], [4.76, 1.02, 5.87], [4.76, 3.48, 7.03], [3.4, 1.44, 8.2], [6.11, 3.89, 9.34], [4.74, 1.86, 10.55], [4.73, 4.29, 11.6], [6.12, 2.28, 12.88], [4.74, 4.3, 14.18], [4.74, 1.86, 15.22], [6.11, 3.9, 16.43], [3.39, 1.44, 17.57], [4.76, 3.48, 18.73], [4.76, 1.02, 19.9], [6.11, 3.07, 21.05], [3.4, 0.62, 22.2], [4.76, 2.67, 23.42], [6.12, 7.18, 2.35], [4.76, 5.13, 3.56], [7.48, 7.58, 4.71], [6.12, 5.53, 5.87], [6.12, 7.99, 7.02], [4.76, 5.94, 8.2], [7.48, 8.4, 9.34], [6.12, 6.34, 10.55], [6.11, 8.81, 11.6], [7.48, 6.79, 12.88], [6.12, 8.82, 14.18], [6.12, 6.35, 15.22], [7.48, 8.4, 16.43], [4.76, 5.94, 17.56], [6.12, 7.99, 18.74], [6.12, 5.53, 19.89], [7.49, 7.58, 21.05], [4.76, 5.13, 22.2], [6.12, 7.18, 23.42], [7.48, 2.67, 2.35], [6.12, 0.62, 3.56], [8.83, 3.07, 4.7], [7.48, 1.02, 5.88], [7.48, 3.48, 7.02], [6.11, 1.42, 8.21], [8.84, 3.88, 9.34], [7.48, 1.83, 10.55], [7.48, 4.3, 11.6], [8.86, 2.25, 12.89], [7.48, 4.31, 14.18], [7.48, 1.84, 15.22], [8.85, 3.89, 16.43], [6.11, 1.43, 17.56], [7.48, 3.48, 18.74], [7.48, 1.02, 19.89], [8.84, 3.07, 21.06], [6.12, 0.62, 22.2], [7.48, 2.67, 23.41], [8.84, 7.18, 2.35], [7.48, 5.13, 3.56], [10.2, 7.58, 4.7], [8.84, 5.53, 5.87], [8.84, 7.99, 7.03], [7.48, 5.93, 8.2], [10.22, 8.4, 9.35], [8.85, 6.36, 10.55], [8.86, 8.8, 11.6], [10.18, 6.81, 12.89], [8.86, 8.81, 14.18], [8.86, 6.37, 15.22], [10.22, 8.4, 16.4], [7.49, 5.94, 17.56], [8.84, 7.99, 18.73], [8.84, 5.53, 19.89], [10.2, 7.58, 21.06], [7.48, 5.13, 22.2], [8.84, 7.18, 23.42], [10.2, 2.67, 2.35], [8.83, 0.62, 3.56], [11.55, 3.07, 4.7], [10.2, 1.02, 5.88], [10.19, 3.48, 7.02], [8.84, 1.43, 8.2], [11.56, 3.89, 9.34], [10.2, 1.82, 10.55], [10.19, 4.31, 11.6], [11.56, 2.34, 12.89], [10.19, 4.31, 14.17], [10.21, 1.82, 15.21], [11.56, 3.9, 16.42], [8.84, 1.44, 17.56], [10.2, 3.48, 18.74], [10.2, 1.02, 19.89], [11.56, 3.07, 21.06], [8.84, 0.62, 22.2], [10.2, 2.67, 23.42], [2.04, 4.41, 12.35]], "top_of_the_easiest_route_A": [[0.68, 2.23, 0.0], [2.04, 0.2, 1.29], [2.04, 0.2, 24.47], [2.04, 6.74, 0.0], [3.4, 4.71, 1.29], [3.4, 4.71, 24.47], [3.4, 2.23, 0.0], [4.76, 0.2, 1.29], [4.76, 0.2, 24.47], [4.76, 6.74, 0.0], [6.12, 4.71, 1.29], [6.12, 4.71, 24.47], [6.12, 2.23, 0.0], [7.48, 0.2, 1.29], [7.48, 0.2, 24.47], [7.48, 6.74, 0.0], [8.84, 4.71, 1.29], [8.84, 4.71, 24.47], [8.84, 2.23, 0.0], [10.2, 0.2, 1.29], [10.2, 0.2, 24.47], [2.04, 2.67, 2.35], [0.68, 0.62, 3.56], [3.39, 3.07, 4.69], [2.04, 1.02, 5.87], [2.04, 3.48, 7.04], [0.69, 1.42, 8.21], [3.42, 3.89, 9.32], [2.05, 1.86, 10.55], [3.43, 2.2, 12.9], [2.18, 4.32, 14.09], [2.06, 1.87, 15.2], [3.43, 3.89, 16.41], [0.7, 1.42, 17.56], [2.05, 3.49, 18.73], [2.05, 1.02, 19.9], [3.4, 3.07, 21.07], [0.68, 0.62, 22.2], [2.04, 2.67, 23.42], [3.4, 7.18, 2.35], [2.04, 5.13, 3.56], [4.76, 7.58, 4.7], [3.4, 5.53, 5.88], [3.39, 7.98, 7.02], [2.03, 5.94, 8.22], [4.75, 8.4, 9.34], [3.41, 6.32, 10.56], [3.39, 8.83, 11.6], [4.77, 6.87, 12.89], [3.41, 8.83, 14.18], [3.41, 6.35, 15.22], [4.77, 8.4, 16.43], [2.04, 5.94, 17.56], [3.4, 7.99, 18.74], [3.4, 5.53, 19.89], [4.76, 7.58, 21.06], [2.04, 5.13, 22.2], [3.4, 7.18, 23.42], [4.76, 2.67, 2.34], [3.4, 0.62, 3.56], [6.11, 3.07, 4.71], [4.75, 1.02, 5.87], [4.76, 3.48, 7.02], [3.4, 1.45, 8.2], [6.1, 3.89, 9.34], [4.74, 1.88, 10.55], [4.84, 4.37, 12.84], [6.16, 2.18, 12.88], [4.76, 1.86, 15.23], [6.1, 3.89, 16.43], [3.41, 1.44, 17.57], [4.76, 3.49, 18.73], [4.76, 1.03, 19.9], [6.12, 3.07, 21.07], [3.4, 0.62, 22.2], [4.76, 2.67, 23.42], [6.12, 7.18, 2.35], [4.76, 5.13, 3.56], [7.48, 7.58, 4.71], [6.12, 5.53, 5.88], [6.11, 7.98, 7.02], [4.75, 5.95, 8.23], [7.46, 8.39, 9.34], [6.11, 6.34, 10.55], [6.1, 8.83, 11.59], [7.48, 6.77, 12.89], [6.13, 8.82, 14.18], [6.11, 6.35, 15.23], [7.48, 8.4, 16.43], [4.76, 5.95, 17.54], [6.13, 7.99, 18.74], [6.12, 5.53, 19.89], [7.49, 7.58, 21.06], [4.76, 5.13, 22.2], [6.12, 7.18, 23.42], [7.48, 2.67, 2.35], [6.12, 0.62, 3.56], [8.82, 3.07, 4.72], [7.47, 1.02, 5.87], [7.47, 3.48, 7.03], [6.1, 1.43, 8.2], [8.82, 3.9, 9.35], [7.46, 1.86, 10.53], [7.38, 4.3, 11.61], [8.85, 2.25, 12.88], [7.38, 4.31, 14.16], [7.47, 1.86, 15.23], [8.83, 3.89, 16.42], [6.12, 1.44, 17.58], [7.48, 3.48, 18.73], [7.48, 1.02, 19.9], [8.83, 3.07, 21.05], [6.12, 0.62, 22.2], [7.48, 2.67, 23.42], [8.84, 7.18, 2.35], [7.48, 5.13, 3.56], [10.2, 7.58, 4.71], [8.84, 5.53, 5.88], [8.83, 7.99, 7.02], [7.48, 5.93, 8.21], [10.19, 8.39, 9.33], [8.84, 6.35, 10.55], [8.82, 8.8, 11.59], [10.19, 6.79, 12.88], [8.86, 8.82, 14.16], [8.85, 6.35, 15.22], [10.22, 8.4, 16.41], [7.49, 5.94, 17.56], [8.85, 8.0, 18.73], [8.84, 5.53, 19.89], [10.21, 7.58, 21.05], [7.48, 5.13, 22.2], [8.84, 7.18, 23.42], [10.19, 2.67, 2.35], [8.83, 0.62, 3.56], [11.55, 3.07, 4.7], [10.19, 1.02, 5.88], [10.19, 3.48, 7.02], [8.82, 1.42, 8.21], [11.56, 3.87, 9.35], [10.19, 1.84, 10.56], [10.18, 4.31, 11.6], [11.57, 2.29, 12.9], [10.18, 4.31, 14.17], [10.21, 1.83, 15.21], [11.57, 3.88, 16.43], [8.84, 1.42, 17.56], [10.2, 3.48, 18.74], [10.2, 1.02, 19.89], [11.56, 3.07, 21.06], [8.84, 0.62, 22.2], [10.2, 2.67, 23.42], [2.14, 4.31, 11.58]]}, "run_times": ["search for forms and paths on the learned potential PET-MAD, 12 runs (107 to 154 atoms): 2 to 1,055 s each on 8 vCPUs (AMD EPYC, Intel Xeon).", "search for forms and paths on the learned potential PET-MAD, 2 runs (153 to 155 atoms): 947 to 2,275 s each on 16 vCPUs (AMD EPYC, Intel Xeon).", "force constants on the learned potential PET-MAD, from which DFT's optimiser starts, 8 runs (153 to 154 atoms): 52 to 210 s each on 8 vCPUs (AMD EPYC, Intel Xeon).", "r²SCAN relaxations of forms, paths and saddles in the DFT code, 9 runs (153 to 154 atoms): 14 to 111 s each on one H100.", "r²SCAN single point, with a search for lower electronic states, in the DFT code, 20 runs (107 to 154 atoms): 40 to 98 s each on one H100.", "PBEsol stresses of the perfect crystal, for its lattice, in the DFT code (1 atoms): 5 s on 16 vCPUs (AMD EPYC).", "PBEsol single point, with a search for lower electronic states, in the DFT code, 6 runs (153 to 154 atoms): 25 to 47 s each on one H100.", "RPBE stresses of the perfect crystal, for its lattice, in the DFT code (1 atoms): 5 s on 16 vCPUs (AMD EPYC).", "RPBE single point, with a search for lower electronic states, in the DFT code, 6 runs (153 to 154 atoms): 26 to 38 s each on one H100.", "r²SCAN single point, with a search for lower electronic states, in the DFT code, 2 runs (108 to 154 atoms): 49 to 67 s each on one H200.", "PBEsol single point, with a search for lower electronic states, in the DFT code (154 atoms): 23 s on one H200.", "RPBE single point, with a search for lower electronic states, in the DFT code (154 atoms): 34 s on one H200.", "r²SCAN relaxations of forms, paths and saddles in the DFT code, 6 runs (107 to 108 atoms): 390 to 1,329 s each on 8 vCPUs (AMD EPYC 9755).", "PBEsol single point, with a search for lower electronic states, in the DFT code, 4 runs (107 to 108 atoms): 207 to 266 s each on 8 vCPUs (AMD EPYC, AMD EPYC 9755).", "RPBE single point, with a search for lower electronic states, in the DFT code, 4 runs (107 to 108 atoms): 237 to 284 s each on 8 vCPUs (AMD EPYC, AMD EPYC 9755)."]}